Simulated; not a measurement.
{"material": "F-43m YNiSb(110) on C2/c LuNbO₄(110)", "family": "junctions of semiconductors and insulators", "design": {"substrate": "LuNbO4", "film": "YNiSb", "fit": 1}, "method": "One abrupt interface between two stoichiometric slabs in vacuum, at 0 K, with the film strained to the substrate. Indices are on the axes of each space group's standard setting. Each crystal was relaxed beforehand in r²SCAN+rVV10 in VASP. The learned potential PET-MAD ranked its faces and endings, and with D3 chose the arrangement, and but for magnetic metals and some other magnets set the film's thinning and inner displacements and each slab's far face, which DFT holds as they are. r²SCAN+rVV10 in our DFT code (PAW, 480 eV, dipole correction) relaxed up to 6 Å on each side of the interface, and the same atoms of each slab alone, for up to three pairs of endings. The values are those of the pair with the highest work of separation less the cost of its two cuts, which is the potential's less what the bare slabs gain in DFT. Band edges are those of the unstrained bulk crystals in HSE06, plus any spin–orbit shift from r²SCAN in VASP, lined up by the atoms' potentials in each slab's middle, and followed to the interface along any field there.", "check_against_measurements": {"summary": "The valence offsets were compared with published measurements on 103 pairs, whatever face was measured, and the conduction offsets on 40, many of them derived from measured gaps. They were 0.91 and 0.93 eV off (root mean square). Half of the valence offsets were within 0.38 eV, but 19 missed by over 1 eV, and the worst by 3.9 eV. Sorted afterwards, those with a face that is said to be made neutral by a partly filled plane, or with a warning of a field, did no better than predicting no change, and those with a gap of over 6 eV were about 1.2 eV off. The work and the dipole are unchecked. About a fifth of the library was added after this comparison: most of its magnets, ordered alloys and semimetals, every crystal of over 24 atoms, and those with Pr, Nd or a noble gas.", "properties": {"valence offset": {"bar": "missed, with a mean error in a change of 0.92 eV, against a bar of 0.35 and 1.76 for predicting no change", "least_change_taken_as_resolved": "0.95 eV"}, "conduction offset": {"bar": "missed, with a mean error in a change of 0.70 eV, against a bar of 0.35 and 1.42 for predicting no change", "least_change_taken_as_resolved": "0.95 eV"}}}, "known_limit": "Where our DFT code holds a lanthanide's 4f shell in the core, it uses pslibrary's PAW files with an added f projector. That projector was set by agreement with VASP, so a repeat in VASP isn't wholly independent. Our DFT code often warns that a k-mesh, which is shifted off Γ, lacks the crystal's symmetry. For 107 bulk crystals with that warning, the HSE06 gaps were within 0.1 eV of VASP's. Its effect on the slabs is untested.", "warnings": ["The 4f electrons of Lu are held in the core, as for a trivalent atom, by pslibrary's PAW files with an added f projector that was set by agreement with VASP.", "Nothing tests how far the two crystals would react in time, or whether this interface could be grown. Other faces, endings or oxygen contents can give very different values."], "caution": "Some of these results are doubtful; see the notes after them.", "substrate": {"formula": "LuNbO4", "space_group": "C2/c", "lattice_lengths_A": [6.954, 10.71, 5.019], "face": "(110)", "cells_in_the_ending": 1, "outer_planes_before_relaxing": "LuO, O₂ at 0.6 Å, Nb at 1.3 Å, O at 1.6 Å", "on_the_relaxed_bare_face": "each element's outermost atom lies at a depth of 0.0 Å for O, 0.5 Å for Lu and 1.3 Å for Nb", "hse06_gap_eV": 5.2, "r2scan_rvv10_gap_without_spin_orbit_coupling_eV": 4.1, "spin_orbit_coupling_included": true, "bare_ionisation_energy_eV": 6.51, "bare_electron_affinity_eV": 1.31}, "film": {"formula": "YNiSb", "space_group": "F-43m", "lattice_lengths_A": [6.312, 6.312, 6.312], "face": "(110)", "cells_in_the_ending": 1, "outer_planes_before_relaxing": "YNiSb, YNiSb at 2.2 Å", "on_the_relaxed_bare_face": "each element's outermost atom lies at a depth of 0.0 Å for Sb, 0.1 Å for Y and 0.3 Å for Ni", "note": "The lattice lengths are the unstrained crystal's, and the bare levels the strained film's.", "hse06_gap_eV": 0.4, "r2scan_rvv10_gap_without_spin_orbit_coupling_eV": 0.4, "spin_orbit_coupling_included": true, "bare_ionisation_energy_eV": 3.9, "bare_electron_affinity_eV": 3.5}, "fit": "3 cells of YNiSb(110) on 3 of LuNbO₄(110), with [001] along [1-12], in 89.5 Å² and 234 atoms; the film is strained by +4.2% and +1.6% in the plane and −1.7% along its normal", "values": {"valence_offset_eV": 3.99, "conduction_offset_eV": -0.81, "work_of_separation_J_per_m2": 1.35, "shortest_distance_across_A": 1.93, "interface_dipole_eV": 1.38, "alignment": "straddling (type I), with the lower conduction edge in YNiSb and the higher valence edge in YNiSb"}, "standard_errors": {}, "definitions": {"valence_offset_eV": "The film's valence edge less the substrate's.", "conduction_offset_eV": "The film's conduction edge less the substrate's.", "work_of_separation_J_per_m2": "The energy to part the interface into two relaxed slabs, with the film still strained.", "shortest_distance_across_A": "The shortest distance between an atom of the substrate and one of the film.", "interface_dipole_eV": "How far joining raises the film's levels against the substrate's, from where a common vacuum level puts them."}, "search": ["the learned potential PET-MAD, with D3's dispersion, relaxed 32 placings, and has a work of separation of 1.46 J/m² for this one", "LuNbO₄ ends, before relaxing and in one cell of its face, in LuO, O₂ at 0.6 Å, Nb at 1.3 Å, O at 1.6 Å", "YNiSb ends, before relaxing and in one cell of its face, in YNiSb, YNiSb at 2.2 Å"], "other_endings": [], "bonding": "shortest distance across 1.93 Å (Ni–O, the film's atom first); contacts within 1.17 times their covalent radii and 0.7 Å of both atoms' shortest: Ni–O 1.1 per nm² at 1.93 Å, Y–O 6.7 per nm² at 2.29–2.98 Å, Ni–Lu 2.2 per nm² at 2.61–3.22 Å, Sb–Lu 3.4 per nm² at 3.15–3.25 Å", "structure": {"cell_A": [[2.682, 5.942, 0.0], [-12.374, 5.942, 0.0], [0.0, 0.0, 53.76]], "symbols": "O Lu O O Nb O O Nb O O Lu O O Lu O O Nb O O Nb O O Lu O O Lu O O Nb O O Nb O O Lu O O Lu O O Nb O O Nb O O Lu O O Lu O O Nb O O Nb O O Lu O O Lu O O Nb O O Nb O O Lu O O Lu O O Nb O O Nb O O Lu O O Lu O O Nb O O Nb O O Lu O O Lu O O Nb O O Nb O O Lu O O Lu O O Nb O O Nb O O Lu O O Lu O O Nb O O Nb O O Lu O O Lu O O Nb O O Nb O O Lu O Y Ni Sb Y Ni Sb Y Ni Sb Y Ni Sb Y Ni Sb Y Ni Sb Y Ni Sb Y Ni Sb Y Ni Sb Y Ni Sb Y Ni Sb Y Ni Sb Y Ni Sb Y Ni Sb Y Ni Sb Y Ni Sb Y Ni Sb Y Ni Sb Y Ni Sb Y Ni Sb Y Ni Sb Y Ni Sb Y Ni Sb Y Ni Sb Y Ni Sb Y Ni Sb Y Ni Sb Y Ni Sb Y Ni Sb Y Ni Sb", "substrate_atoms": 144, "positions_from_the_learned_potential_A": [[-3.5, 5.85, 7.07], [-7.23, 10.16, 7.61], [-6.37, 8.13, 7.69], [-3.79, 8.66, 8.01], [-7.58, 6.8, 8.34], [-11.25, 5.49, 8.69], [-8.86, 4.27, 9.36], [-4.97, 8.75, 9.5], [-3.69, 6.93, 9.94], [-6.16, 7.55, 10.39], [-10.26, 5.48, 10.78], [-6.51, 3.54, 10.76], [-6.47, 9.85, 11.97], [-7.72, 7.94, 11.96], [-11.79, 5.83, 12.39], [-4.26, 6.45, 12.69], [-7.92, 4.52, 13.19], [-4.02, 9.09, 13.5], [-6.62, 8.02, 13.91], [-5.41, 6.64, 14.21], [-9.06, 4.71, 14.72], [-8.89, 11.27, 15.01], [-7.92, 9.17, 15.43], [-4.2, 7.26, 15.48], [-6.79, 7.61, 16.57], [-8.09, 5.7, 16.62], [-7.12, 3.6, 17.03], [-6.94, 10.16, 17.33], [-5.58, 8.23, 17.84], [-4.37, 6.86, 18.14], [-11.98, 5.78, 18.55], [-8.09, 10.35, 18.86], [-6.73, 8.42, 19.36], [-4.22, 9.04, 19.69], [-3.26, 6.94, 20.07], [-9.6, 5.04, 20.16], [-7.19, 5.34, 21.27], [-5.75, 9.37, 21.28], [-4.79, 7.28, 21.73], [-7.28, 7.87, 22.07], [-6.0, 6.03, 22.5], [-7.19, 10.53, 22.84], [-4.72, 9.32, 23.36], [-3.34, 8.06, 23.66], [-7.15, 6.03, 24.07], [-4.64, 6.72, 24.46], [-8.72, 4.55, 24.66], [-7.25, 8.56, 24.89], [-8.52, 5.85, 7.07], [0.13, 4.22, 7.61], [0.98, 2.19, 7.69], [-8.81, 8.66, 8.01], [-0.23, 0.86, 8.34], [-1.22, 5.49, 8.69], [1.18, 4.27, 9.36], [-9.99, 8.75, 9.5], [-8.71, 6.93, 9.94], [-11.18, 7.55, 10.39], [-0.22, 5.48, 10.78], [-8.85, 9.49, 10.76], [0.88, 3.91, 11.97], [-0.37, 1.99, 11.96], [-1.75, 5.83, 12.39], [-9.28, 6.45, 12.69], [-10.25, 10.46, 13.19], [-9.04, 9.09, 13.5], [0.74, 2.07, 13.91], [-10.43, 6.64, 14.21], [0.97, 4.71, 14.72], [-1.54, 5.33, 15.01], [-0.56, 3.23, 15.43], [-9.22, 7.26, 15.48], [0.56, 1.67, 16.57], [1.95, 5.7, 16.62], [-9.45, 9.54, 17.03], [0.41, 4.22, 17.33], [-10.6, 8.23, 17.84], [-9.39, 6.86, 18.14], [-1.95, 5.78, 18.55], [-0.74, 4.41, 18.86], [0.63, 2.48, 19.36], [-9.24, 9.04, 19.7], [-8.28, 6.93, 20.05], [0.47, 5.02, 20.14], [-9.53, 11.32, 21.3], [-10.79, 9.43, 21.28], [-9.76, 7.32, 21.83], [0.09, 2.0, 22.02], [-11.02, 6.04, 22.53], [0.21, 4.6, 22.85], [-9.74, 9.45, 23.46], [-8.49, 8.08, 23.56], [-12.15, 6.32, 24.0], [-9.57, 6.84, 24.54], [1.34, 4.93, 24.71], [-0.15, 3.02, 25.13], [1.52, 5.85, 7.07], [-4.89, 4.22, 7.61], [-4.04, 2.19, 7.69], [-1.45, 2.72, 8.01], [-2.56, 6.8, 8.34], [-6.24, 5.49, 8.69], [-3.84, 4.27, 9.36], [-2.64, 2.81, 9.5], [-1.35, 0.99, 9.94], [-1.14, 7.55, 10.39], [-5.24, 5.48, 10.78], [-1.49, 3.54, 10.76], [-4.14, 3.91, 11.97], [-2.7, 7.94, 11.96], [-6.77, 5.83, 12.39], [0.76, 6.45, 12.69], [-2.9, 4.52, 13.19], [-1.69, 3.15, 13.5], [-4.28, 2.07, 13.91], [-0.39, 6.64, 14.21], [-4.05, 4.71, 14.72], [-6.56, 5.33, 15.01], [-5.58, 3.23, 15.43], [-1.86, 1.32, 15.48], [-1.77, 7.61, 16.57], [-3.07, 5.7, 16.62], [-2.1, 3.6, 17.03], [-4.61, 4.22, 17.33], [-3.25, 2.29, 17.84], [0.65, 6.86, 18.14], [-6.97, 5.78, 18.55], [-5.75, 4.41, 18.86], [-4.39, 2.48, 19.36], [-1.88, 3.1, 19.65], [-0.93, 1.0, 20.04], [-4.55, 5.04, 20.11], [-2.12, 5.39, 21.25], [-3.42, 3.47, 21.23], [-2.49, 1.4, 21.59], [-2.29, 7.97, 22.06], [-0.91, 6.08, 22.48], [-4.78, 4.63, 22.72], [-2.33, 3.52, 23.3], [-1.0, 2.24, 23.58], [-2.17, 6.26, 23.93], [0.46, 6.88, 24.12], [-3.63, 4.77, 24.48], [-4.93, 2.98, 24.88], [-2.58, 7.54, 46.61], [-1.22, 5.02, 46.43], [-3.9, 4.64, 46.69], [-1.87, 3.55, 44.43], [-4.62, 3.08, 44.44], [-0.52, 6.55, 44.45], [-2.59, 7.52, 42.24], [-1.2, 5.09, 42.24], [-3.92, 4.56, 42.24], [-1.87, 3.56, 40.04], [-4.61, 3.11, 40.04], [-0.52, 6.54, 40.04], [-2.59, 7.52, 37.85], [-1.2, 5.09, 37.85], [-3.92, 4.56, 37.85], [-1.87, 3.56, 35.65], [-4.61, 3.11, 35.65], [-0.52, 6.54, 35.65], [-2.59, 7.52, 33.46], [-1.2, 5.09, 33.46], [-3.92, 4.56, 33.46], [-1.91, 3.54, 31.25], [-4.63, 3.12, 31.24], [-0.57, 6.53, 31.29], [-2.53, 7.6, 28.98], [-1.26, 5.07, 29.13], [-3.91, 4.69, 28.83], [-1.59, 3.41, 26.93], [-4.49, 3.39, 26.7], [-0.48, 6.42, 26.97], [-6.7, 9.52, 46.61], [-5.35, 7.0, 46.43], [-8.03, 6.62, 46.69], [-6.0, 5.53, 44.43], [-8.74, 5.06, 44.44], [-4.64, 8.53, 44.45], [-6.71, 9.5, 42.24], [-5.33, 7.07, 42.24], [-8.05, 6.54, 42.24], [-5.99, 5.54, 40.04], [-8.73, 5.09, 40.04], [-4.64, 8.53, 40.04], [-6.71, 9.5, 37.85], [-5.33, 7.07, 37.85], [-8.05, 6.54, 37.85], [-5.99, 5.54, 35.65], [-8.73, 5.09, 35.65], [-4.64, 8.53, 35.65], [-6.71, 9.5, 33.46], [-5.33, 7.07, 33.46], [-8.05, 6.54, 33.46], [-5.96, 5.56, 31.17], [-8.69, 5.11, 31.32], [-4.62, 8.51, 31.26], [-6.74, 9.55, 29.21], [-5.31, 7.18, 28.96], [-8.03, 6.71, 29.0], [-6.26, 6.86, 26.03], [-8.86, 5.19, 27.22], [-4.49, 9.14, 27.15], [1.55, 5.56, 46.61], [-9.47, 8.98, 46.43], [0.22, 2.66, 46.69], [-10.12, 7.51, 44.43], [-0.49, 1.1, 44.44], [-8.77, 10.52, 44.45], [1.54, 5.54, 42.24], [-9.45, 9.05, 42.24], [0.2, 2.58, 42.24], [-10.12, 7.52, 40.04], [-0.48, 1.12, 40.04], [-8.77, 10.51, 40.04], [1.54, 5.54, 37.85], [-9.45, 9.05, 37.85], [0.2, 2.58, 37.85], [-10.12, 7.52, 35.65], [-0.48, 1.12, 35.65], [-8.77, 10.51, 35.65], [1.54, 5.54, 33.46], [-9.45, 9.05, 33.46], [0.2, 2.58, 33.46], [-10.1, 7.48, 31.3], [-0.48, 1.12, 31.32], [-8.79, 10.49, 31.32], [1.48, 5.43, 29.22], [-9.48, 8.95, 29.06], [0.26, 2.48, 29.13], [-10.27, 7.46, 26.63], [-0.53, 0.83, 27.22], [-8.8, 10.51, 27.01]], "relaxed_positions_A": [[-3.5, 5.85, 7.07], [-7.23, 10.16, 7.61], [-6.37, 8.13, 7.69], [-3.79, 8.66, 8.01], [-7.58, 6.8, 8.34], [-11.25, 5.49, 8.69], [-8.86, 4.27, 9.36], [-4.97, 8.75, 9.5], [-3.69, 6.93, 9.94], [-6.16, 7.55, 10.39], [-10.26, 5.48, 10.78], [-6.51, 3.54, 10.76], [-6.47, 9.85, 11.97], [-7.72, 7.94, 11.96], [-11.79, 5.83, 12.39], [-4.26, 6.45, 12.69], [-7.92, 4.52, 13.19], [-4.02, 9.09, 13.5], [-6.62, 8.02, 13.91], [-5.41, 6.64, 14.21], [-9.06, 4.71, 14.72], [-8.89, 11.27, 15.01], [-7.92, 9.17, 15.43], [-4.2, 7.26, 15.48], [-6.79, 7.61, 16.57], [-8.09, 5.7, 16.62], [-7.12, 3.6, 17.03], [-6.94, 10.16, 17.33], [-5.58, 8.23, 17.84], [-4.37, 6.86, 18.14], [-11.98, 5.78, 18.55], [-8.09, 10.35, 18.86], [-6.73, 8.42, 19.36], [-4.22, 9.03, 19.66], [-3.25, 6.94, 20.08], [-9.59, 5.04, 20.14], [-7.19, 5.34, 21.23], [-5.74, 9.36, 21.27], [-4.83, 7.28, 21.62], [-7.29, 7.88, 22.01], [-5.98, 6.02, 22.47], [-7.16, 10.51, 22.8], [-4.7, 9.34, 23.26], [-3.32, 8.07, 23.61], [-7.12, 6.03, 24.04], [-4.62, 6.71, 24.35], [-8.67, 4.54, 24.6], [-7.2, 8.56, 24.83], [-8.52, 5.85, 7.07], [0.13, 4.22, 7.61], [0.98, 2.19, 7.69], [-8.81, 8.66, 8.01], [-0.23, 0.86, 8.34], [-1.22, 5.49, 8.69], [1.18, 4.27, 9.36], [-9.99, 8.75, 9.5], [-8.71, 6.93, 9.94], [-11.18, 7.55, 10.39], [-0.22, 5.48, 10.78], [-8.85, 9.49, 10.76], [0.88, 3.91, 11.97], [-0.37, 1.99, 11.96], [-1.75, 5.83, 12.39], [-9.28, 6.45, 12.69], [-10.25, 10.46, 13.19], [-9.04, 9.09, 13.5], [0.74, 2.07, 13.91], [-10.43, 6.64, 14.21], [0.97, 4.71, 14.72], [-1.54, 5.33, 15.01], [-0.56, 3.23, 15.43], [-9.22, 7.26, 15.48], [0.56, 1.67, 16.57], [1.95, 5.7, 16.62], [-9.45, 9.54, 17.03], [0.41, 4.22, 17.33], [-10.6, 8.23, 17.84], [-9.39, 6.86, 18.14], [-1.95, 5.78, 18.55], [-0.74, 4.41, 18.86], [0.63, 2.48, 19.36], [-9.23, 9.04, 19.68], [-8.27, 6.92, 20.07], [0.49, 5.01, 20.12], [-9.51, 11.32, 21.25], [-10.77, 9.42, 21.27], [-9.78, 7.32, 21.74], [0.07, 2.02, 21.96], [-10.99, 6.02, 22.49], [0.23, 4.57, 22.8], [-9.73, 9.47, 23.36], [-8.46, 8.1, 23.54], [-12.11, 6.32, 23.96], [-9.55, 6.82, 24.44], [1.36, 4.93, 24.64], [-0.07, 3.0, 25.1], [1.52, 5.85, 7.07], [-4.89, 4.22, 7.61], [-4.04, 2.19, 7.69], [-1.45, 2.72, 8.01], [-2.56, 6.8, 8.34], [-6.24, 5.49, 8.69], [-3.84, 4.27, 9.36], [-2.64, 2.81, 9.5], [-1.35, 0.99, 9.94], [-1.14, 7.55, 10.39], [-5.24, 5.48, 10.78], [-1.49, 3.54, 10.76], [-4.14, 3.91, 11.97], [-2.7, 7.94, 11.96], [-6.77, 5.83, 12.39], [0.76, 6.45, 12.69], [-2.9, 4.52, 13.19], [-1.69, 3.15, 13.5], [-4.28, 2.07, 13.91], [-0.39, 6.64, 14.21], [-4.05, 4.71, 14.72], [-6.56, 5.33, 15.01], [-5.58, 3.23, 15.43], [-1.86, 1.32, 15.48], [-1.77, 7.61, 16.57], [-3.07, 5.7, 16.62], [-2.1, 3.6, 17.03], [-4.61, 4.22, 17.33], [-3.25, 2.29, 17.84], [0.65, 6.86, 18.14], [-6.97, 5.78, 18.55], [-5.75, 4.41, 18.86], [-4.39, 2.48, 19.36], [-1.88, 3.1, 19.62], [-0.92, 1.0, 20.05], [-4.52, 5.03, 20.07], [-2.12, 5.36, 21.2], [-3.41, 3.46, 21.22], [-2.54, 1.39, 21.48], [-2.31, 7.99, 21.98], [-0.89, 6.06, 22.42], [-4.75, 4.64, 22.65], [-2.31, 3.5, 23.25], [-0.95, 2.24, 23.56], [-2.15, 6.27, 23.84], [0.5, 6.85, 24.02], [-3.6, 4.78, 24.42], [-4.9, 3.01, 24.78], [-2.56, 7.6, 46.5], [-1.2, 5.08, 46.32], [-3.88, 4.7, 46.58], [-1.85, 3.61, 44.32], [-4.6, 3.14, 44.33], [-0.5, 6.61, 44.34], [-2.57, 7.58, 42.13], [-1.18, 5.15, 42.13], [-3.9, 4.62, 42.13], [-1.85, 3.62, 39.93], [-4.59, 3.17, 39.93], [-0.5, 6.6, 39.93], [-2.57, 7.58, 37.74], [-1.18, 5.15, 37.74], [-3.9, 4.62, 37.74], [-1.85, 3.62, 35.54], [-4.59, 3.17, 35.54], [-0.5, 6.6, 35.54], [-2.57, 7.58, 33.35], [-1.18, 5.15, 33.35], [-3.9, 4.62, 33.35], [-1.89, 3.61, 31.14], [-4.61, 3.18, 31.13], [-0.54, 6.61, 31.18], [-2.52, 7.64, 28.89], [-1.25, 5.12, 29.03], [-3.92, 4.76, 28.75], [-1.6, 3.48, 26.89], [-4.48, 3.45, 26.62], [-0.45, 6.46, 26.86], [-6.68, 9.58, 46.5], [-5.33, 7.06, 46.32], [-8.01, 6.68, 46.58], [-5.98, 5.59, 44.32], [-8.72, 5.12, 44.33], [-4.62, 8.59, 44.34], [-6.69, 9.56, 42.13], [-5.31, 7.13, 42.13], [-8.03, 6.6, 42.13], [-5.97, 5.6, 39.93], [-8.71, 5.15, 39.93], [-4.62, 8.59, 39.93], [-6.69, 9.56, 37.74], [-5.31, 7.13, 37.74], [-8.03, 6.6, 37.74], [-5.97, 5.6, 35.54], [-8.71, 5.15, 35.54], [-4.62, 8.59, 35.54], [-6.69, 9.56, 33.35], [-5.31, 7.13, 33.35], [-8.03, 6.6, 33.35], [-5.95, 5.62, 31.08], [-8.68, 5.15, 31.21], [-4.6, 8.59, 31.15], [-6.74, 9.57, 29.08], [-5.31, 7.2, 28.9], [-8.01, 6.74, 28.87], [-6.19, 6.85, 26.01], [-8.91, 5.22, 27.11], [-4.47, 9.16, 27.02], [1.57, 5.62, 46.5], [-9.45, 9.04, 46.32], [0.24, 2.72, 46.58], [-10.1, 7.57, 44.32], [-0.47, 1.16, 44.33], [-8.75, 10.58, 44.34], [1.56, 5.6, 42.13], [-9.43, 9.11, 42.13], [0.22, 2.64, 42.13], [-10.1, 7.58, 39.93], [-0.46, 1.18, 39.93], [-8.75, 10.57, 39.93], [1.56, 5.6, 37.74], [-9.43, 9.11, 37.74], [0.22, 2.64, 37.74], [-10.1, 7.58, 35.54], [-0.46, 1.18, 35.54], [-8.75, 10.57, 35.54], [1.56, 5.6, 33.35], [-9.43, 9.11, 33.35], [0.22, 2.64, 33.35], [-10.07, 7.54, 31.19], [-0.46, 1.18, 31.22], [-8.76, 10.55, 31.21], [1.5, 5.48, 29.12], [-9.48, 8.99, 28.95], [0.26, 2.51, 29.05], [-10.3, 7.51, 26.58], [-0.52, 0.87, 27.13], [-8.81, 10.53, 26.87]], "largest_force_eV_per_A": 0.008}, "notes_on_the_results": {"warnings": ["In the slab of YNiSb, the elements' potentials have shifted from the bulk's by amounts that differ by 0.31 eV, and their mean places its edges.", "The joined cell has rearranged, moving an atom of Y in YNiSb by 1.5 Å, and another search could end elsewhere."]}, "run_times": ["structure search with the learned potential PET-MAD and D3 (234 atoms): 717 s on 16 vCPUs (AMD EPYC).", "r²SCAN+rVV10 potentials and edges of a bulk crystal in our DFT code (12 atoms): 8 s on 16 vCPUs (AMD EPYC).", "HSE06 band edges of a bulk crystal in our DFT code (12 atoms): 42 s on 16 vCPUs (AMD EPYC).", "r²SCAN+rVV10 potentials and edges of a bulk crystal in our DFT code (3 atoms): 7 s on 16 vCPUs (Intel Xeon).", "HSE06 band edges of a bulk crystal in our DFT code (3 atoms): 7 s on 16 vCPUs (AMD EPYC).", "r²SCAN+rVV10 relaxation of a slab in our DFT code, 3 runs (234 atoms): 10,284 to 15,242 s each on 60 vCPUs (Intel Xeon).", "r²SCAN+rVV10 single point of a slab in our DFT code (234 atoms): 4,407 s on 60 vCPUs (Intel Xeon).", "r²SCAN+rVV10 relaxation of a slab in our DFT code (144 atoms): 1,289 s on 16 vCPUs (AMD EPYC).", "r²SCAN+rVV10 single point of a slab in our DFT code (144 atoms): 265 s on 16 vCPUs (AMD EPYC).", "r²SCAN+rVV10 relaxation of a slab in our DFT code (90 atoms): 230 s on 16 vCPUs (AMD EPYC).", "r²SCAN+rVV10 single point of a slab in our DFT code (90 atoms): 196 s on 16 vCPUs (AMD EPYC)."]}